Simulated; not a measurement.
{"formula": "GdAg2O4", "space_group": "C2/c", "property": "magnetic ground state among collinear orders", "method": {"name": "r²SCAN", "program": "dft", "known_error": "On compounds whose moments are Gd's in our tests, it told rightly whether a magnet has a net moment or is an antiferromagnet in 74 of 88, and gave a net moment to 14 of the 68 antiferromagnets. Its competing phases and elements may have used any of our builds. Put on one zero, their energies agreed within 0.13 meV per atom in nine of ten, but about one magnetic run in fifty ended in another state."}, "notes": ["The moments are spins alone, and a site's is that within a sphere whose radius is about 0.4 of its atom's shortest bond.", "A label such as Ag1 counts that element's sites, in the structure's order."], "caution": "Some of these results are doubtful; see the notes after them.", "structure": {"cell": {"a": 8.245, "b": 10.126, "c": 5.911, "beta": 133.16}, "sites": [["Ag", "4a", 0, 0, 0], ["Ag", "4c", 0.25, 0.25, 0], ["Gd", "4e", 0, 0.3753, 0.25], ["O", "8f", 0.1663, 0.1832, 0.2274], ["O", "8f", 0.1882, 0.4282, 0.0812]], "relaxed_in": "r²SCAN", "starting_structure": "a guess, made by putting other elements into another crystal's structure, and relaxing or resizing it with learned potentials"}, "values": {"magnetic_order": "antiferromagnetic", "kind_of_order_is_decided_in_this_method": false, "net_moment_μB_per_formula_unit": 0.0, "site_moments_μB": {"Ag1": [0.38, -0.38], "Gd": [6.9, -6.9], "O1": [0.12, -0.12], "O2": [0.12, -0.12]}, "list_of_orders": [{"order": "the ground state's order (spins opposed in all of the Ag1–Ag1 pairs at 2.96 Å, none at 5.89 Å, all of the Gd–Gd pairs at 3.89 Å and none at 3.94 Å)", "energy_meV_per_magnetic_atom": -6.4}, {"order": "spins opposed in all of the Ag1–Ag1 pairs at 2.96 Å, all at 5.89 Å, all of the Gd–Gd pairs at 3.89 Å and all at 3.94 Å", "energy_meV_per_magnetic_atom": -6.1}, {"order": "spins opposed in all of the Ag1–Ag1 pairs at 2.96 Å, all at 5.89 Å, none of the Gd–Gd pairs at 3.89 Å and none at 3.94 Å", "energy_meV_per_magnetic_atom": -5.6}, {"order": "parallel spins", "energy_meV_per_magnetic_atom": 0}]}, "ground_state": {"method": "r²SCAN", "program": "dft", "energy_above_hull_meV_per_atom": 0}, "notes_on_the_results": {"notes": ["By their coarse meshes of k-points, the list's energies can be several meV off.", "The magnetic order is undecided, since the lowest states are too close to rank with confidence. One of them has a net moment of 7.0 μB per formula unit, and the values are for another. Ag spins are opposed in all of the Ag1–Ag1 pairs at 2.96 Å. Gd spins are opposed in all of the Gd–Gd pairs at 3.89 Å and in none at 3.94 Å. The spins form (1 0 −1) layers 1.5 Å apart, two up and two down.", "This is the lowest state found from 12 collinear starts. The list's distances and energies, per magnetic atom, are from rougher runs with fewer k-points, on the structure relaxed from parallel spins. With the two compared states relaxed and with the full k-points, this state lies 6.5 meV per magnetic atom below parallel spins. The gap depends on the order: in r²SCAN and on the same k-points, another state, with a net moment of 7.0 μB per formula unit, has a gap that is 0.08 eV narrower. The list leaves out further states, from −4.5 up. The atoms that count as magnetic here are half of the Ag and all of the Gd.", "Without a U, the gap in r²SCAN of a compound with moments on an open d shell can be several times too narrow."]}}